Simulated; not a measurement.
{"formula": "La3GdHf4O14", "space_group": "R-3m", "property": "magnetic ground state among collinear orders", "method": {"name": "r²SCAN", "program": "dft", "known_error": "On compounds whose moments are Gd's in our tests, it told rightly whether a magnet has a net moment or is an antiferromagnet in 74 of 88, and gave a net moment to 14 of the 68 antiferromagnets. Its competing phases and elements may have used any of our builds. Put on one zero, their energies agreed within 0.13 meV per atom in nine of ten, but about one magnetic run in fifty ended in another state."}, "notes": ["The moments are spins alone, and a site's is that within a sphere whose radius is about 0.4 of its atom's shortest bond.", "The values with spin–orbit coupling rest on a further run, with no atom moved and the spins started along c. All the others leave it out.", "The gap in r²SCAN is typically 20 to 30% too narrow, by our tests.", "With spin–orbit coupling a gap in r²SCAN is usually too narrow, so it needn't be nearer the real one than the gap without."], "caution": "Some of these results are doubtful; see the notes after them.", "values": {"magnetic_order": "ferromagnetic", "kind_of_order_is_decided_in_this_method": false, "net_moment_μB_per_formula_unit": 7.0, "magnetisation_T": 0.27, "site_moments_μB": {"Gd": 6.84}, "with_spin_orbit": {"sizes_of_spin_moments_μB": {"Gd": 6.82}, "net_spin_moment_μB_per_formula_unit": 6.97}, "without_it_on_the_same_k_points": {"sizes_of_spin_moments_μB": {"Gd": 6.84}, "net_spin_moment_μB_per_formula_unit": 7.0}}, "structure": {"cell": {"a": 7.577, "c": 18.561}, "sites": [["La", "9d", 0.5, 0, 0.5], ["Gd", "3a", 0, 0, 0], ["Hf", "3b", 0, 0, 0.5], ["Hf", "9e", 0.5, 0, 0], ["O", "6c", 0, 0, 0.1206], ["O", "18h", 0.1374, 0.8626, 0.4437], ["O", "18h", 0.1385, 0.8615, 0.6929]], "relaxed_in": "r²SCAN", "starting_structure": "a guess, made by putting other elements into another crystal's structure, and relaxing or resizing it with learned potentials"}, "ground_state": {"method": "r²SCAN", "program": "dft", "energy_above_hull_meV_per_atom": 1}, "notes_on_the_results": {"notes": ["The magnetic order is undecided, since the lowest states are too close to rank with confidence. One of them has opposed spins and no net moment, and the values are for another. The spins lie 7.6 Å or more apart and hardly couple, so they would be paramagnetic at all but the lowest temperatures.", "This is the lowest state found from four collinear starts. With the full k-points, and relaxed only where that promised a gain, the best other state, in which the share of Gd–Gd pairs that are opposed is half at 7.58 Å, lies within 0.1 meV per Gd of it."]}}